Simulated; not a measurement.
{"property": "nucleation of a metal on a surface: a small cluster, flat against heaped", "metal": "Mo", "atoms": 3, "substrate": "hydroxylated monoclinic HfO₂(-111), with 2.3 terminal OH and 2.3 bridging OH per nm²", "series": ["Mo clusters on hydroxylated monoclinic HfO₂(-111), with 2.3 terminal OH and 2.3 bridging OH per nm², by the number of atoms", "Clusters of 3 atoms on hydroxylated monoclinic HfO₂(-111), with 2.3 terminal OH and 2.3 bridging OH per nm², by the metal", "Clusters of 3 Mo atoms, by the substrate"], "slab": "The slab was cut from the bulk crystal, with 3 trilayers, of which the lowest is held. Water was split on it, at places that were sought with the learned potential PET-MAD and ranked in r²SCAN+rVV10. Its back has the same ending, which is held too. Its cell has 126 atoms. A terminal OH can lean over to bridge two Hf at almost no change of energy, so an adsorbate can move it. On the like face of ZrO₂ every OH is bridging.", "method": "Plane-wave PAW DFT, with a dipole correction, a 2×2 k-mesh and 0.03 eV of Gaussian smearing, from which the energies are extrapolated to none. r²SCAN+rVV10 (cutoff 570 eV) chose the structures. PBEsol (510 eV) and rev-vdW-DF2 (510 eV) relaxed those again wherever they give a value, with no wider search. All are on r²SCAN+rVV10's lattice. In the DFT code each final energy had a search for lower electronic states with collinear spins, which doesn't try every magnetic order. There is no spin–orbit, zero-point or thermal term, and no vibrations were calculated. The free atom is in each method's lowest state, which needn't be the real atom's.", "search": "The learned potentials PET-MAD-S v1.6.0 and PET-OMat-S v1.0.0 (with D3) and a third one relaxed 390 random, grown and altered starts, and any that split or came within 4.3 Å of its periodic image was dropped. r²SCAN+rVV10 at 450 eV on a 1×1 k-mesh shifted off Γ began to relax 20 of their low structures, and went on with 8, of which 3 had the full settings. A potential also chose some of the relaxations' steps, but every structure here ends on DFT's own forces (at most 0.06 eV/Å, or 0.08 in the other relaxed methods).", "definitions": "A cluster is heaped if an atom sits on top of others, or stands over 1.2 Å above one and clearly further from the slab, so an upright one counts. Any other is called flat, and can be tilted, puckered or even three-dimensional. Either may be a saddle. One under which a bond of the slab has parted counts apart, as reacted. Reactions, alloying and defects weren't searched for. But for their difference, the energies are of the lower of flat and heaped, and a positive binding is a gain.", "known_errors": "This method missed our own marks against measurements. In r²SCAN+rVV10, dimers' binding on metals had a median error of 47% (0.09 eV; always guessing the measured median gives 34%), too strong in 6 of 14, with the right sign in 10 of 11 changes over 0.1 eV. Lone atoms' binding, nearly all on metals, had a median error of 26% (0.53 eV; always guessing the measured median gives 15%), too strong in 21 of 26, with the right sign in 48 of 62 changes over 0.1 eV. Whether the flat cluster of six is the lower gave the observed wetting in 50 of 59 pairs, and wrongly said 'wets' in 9 and 'does not wet' in 0, while guessing that metals alone are wetted gets 50. No nitride, silica or passivated face was among these. A search of twice the effort from another seed, on 25 random pairs of this sort, ended over 0.1 eV lower for 8 of 129 structures and as much higher for 1 (by at most 1.2 eV, or 11% of that one's binding against free atoms). It found 6 forms that the first hadn't, and missed 3. With a denser mesh (and a metal one layer thicker) or a wider sheet, the binding per atom of 12 clusters of four against free atoms moved by at most 0.09 eV (2%). Heaped less flat moved by at most 0.11 eV (10% of its mean size), but for one case whose new search missed the lowest heap, by 2.0 eV.", "doubts": ["Some of these results are doubtful; see the notes after them."], "energies_eV": {"heaped less flat, for the whole cluster (positive if flat is lower)": {"r²SCAN+rVV10": 0.63, "rev-vdW-DF2": 0.53}, "binding per atom, against lone adatoms": {"r²SCAN+rVV10": 1.61, "PBEsol": 1.91, "rev-vdW-DF2": 1.91}, "binding of the last atom, against a lone adatom": {"r²SCAN+rVV10": 2.43, "PBEsol": 2.74, "rev-vdW-DF2": 2.6}, "energy per atom over the bulk metal": {"r²SCAN+rVV10": 3.06, "PBEsol": 3.21, "rev-vdW-DF2": 3.03}, "binding per atom, against free atoms": {"r²SCAN+rVV10": 2.93, "PBEsol": 3.91, "rev-vdW-DF2": 3.72}}, "agreement_on_the_sign": {"heaped less flat, for the whole cluster (positive if flat is lower)": "all 2 methods agree", "binding per atom, against lone adatoms": "all 3 methods agree"}, "changes_of_form": ["In PBEsol the heaped cluster reacted with the surface."], "structures_in_r²SCAN+rVV10": {"surface_cell_ang": [[11.87, 0.0], [-4.94, 11.03]], "flat": {"shape": "planar", "raised_atoms": 0, "distances_between_neighbours_ang": [2.11, 2.4, 2.53], "each_atom's_nearest_in_the_slab_ang": ["O 2.16", "O 2.27", "O 2.15, O 2.27"], "heights_over_the_clean_slab's_highest_atom_but_H_ang": [0.9, 0.94, 0.46], "largest_move_of_a_slab_atom_but_H_ang": 2.29, "bader_charge_e": 0.54, "atoms'_Hirshfeld_moments_muB": [0.0, 0.2, 1.5], "moment_of_the_cell_muB": 2.0, "highest_filled_and_lowest_empty_level_on_the_mesh_from_the_vacuum_eV": [-3.87, -2.88], "binding_within_the_cluster_lifted_off_and_frozen_eV": 3.99, "binding_of_that_frozen_cluster_to_the_slab_eV": 4.79, "distance_to_its_periodic_image_ang": 9.8, "atoms_from_its_middle_ang": ["Mo -0.78 -0.97 0.14", "Mo 1.26 -0.41 0.17", "Mo -0.48 1.38 -0.31"], "nearest_slab_atoms_ang": ["O -0.05 1.93 -2.34", "O -1.05 -1.78 -1.84", "O -1.03 3.49 -0.91", "O 3.04 -1.52 -0.68", "Hf 0.29 -0.13 -2.57", "H -3.22 -0.01 -0.93", "H 3.85 -1.59 -0.17", "H -1.45 4.18 -0.38", "Hf -2.14 2.40 -2.72", "O 2.32 0.51 -2.68", "O 1.40 -1.95 -2.75"]}, "heaped": {"shape": "planar", "raised_atoms": 1, "distances_between_neighbours_ang": [2.15, 2.29, 2.49], "each_atom's_nearest_in_the_slab_ang": ["O 2.12, O 2.21", "O 2.17, O 2.26", "O 3.48"], "heights_over_the_clean_slab's_highest_atom_but_H_ang": [0.42, 0.57, 2.28], "largest_move_of_a_slab_atom_but_H_ang": 1.45, "bader_charge_e": 0.56, "atoms'_Hirshfeld_moments_muB": [0.4, 0.7, -1.0], "moment_of_the_cell_muB": 0.0, "highest_filled_and_lowest_empty_level_on_the_mesh_from_the_vacuum_eV": [-3.36, -2.63], "binding_within_the_cluster_lifted_off_and_frozen_eV": 4.04, "binding_of_that_frozen_cluster_to_the_slab_eV": 4.1, "distance_to_its_periodic_image_ang": 9.5, "atoms_from_its_middle_ang": ["Mo 1.11 -0.37 -0.67", "Mo -1.32 0.15 -0.52", "Mo 0.21 0.21 1.19"], "nearest_slab_atoms_ang": ["O 1.64 1.37 -1.76", "O -3.41 0.08 -1.07", "O 2.16 -2.27 -1.04", "O -1.31 0.15 -2.78", "O 1.16 -1.21 -3.13", "H -4.07 0.39 -0.44", "H 2.66 -2.67 -0.32", "H 2.11 2.18 -1.33", "Hf -0.35 2.10 -2.62", "Hf -0.84 -1.88 -2.92", "Hf 2.47 0.35 -3.46", "Hf -3.34 0.60 -3.14"]}}, "lone_adatom": {"binding_against_the_free_atom_eV": {"r²SCAN+rVV10": 1.32, "PBEsol": 2.0, "rev-vdW-DF2": 1.81}, "in_r²SCAN+rVV10": {"each_atom's_nearest_in_the_slab_ang": ["O 2.09, O 2.13, O 2.17"], "heights_over_the_clean_slab's_highest_atom_but_H_ang": [0.12], "largest_move_of_a_slab_atom_but_H_ang": 0.34, "bader_charge_e": 0.51, "atoms'_Hirshfeld_moments_muB": [1.8], "moment_of_the_cell_muB": 2.0, "highest_filled_and_lowest_empty_level_on_the_mesh_from_the_vacuum_eV": [-3.64, -2.29]}}, "free_atom's_unpaired_electrons": {"r²SCAN+rVV10": 6.0, "PBEsol": 6.0, "rev-vdW-DF2": 6.0, "HSE06+D3(BJ)": 6.0}, "bulk_metal_cohesive_energy_eV": {"r²SCAN+rVV10": 5.99, "PBEsol": 7.12, "rev-vdW-DF2": 6.76}, "clean_slab_in_r²SCAN+rVV10": {"band_edges_from_the_vacuum_on_a_2x2_mesh_through_Gamma_eV": [-7.01, -2.15]}, "other_runs": "Those of the lone adatom, the clean slab and the other references are in this pair's record of two atoms, and each smaller cluster's in its own.", "notes_on_the_results": {"doubts": ["Under the heaped cluster, a slab atom over 4.5 Å away moved by 1.7 Å, so its energy may include a change of the surface itself.", "The lone adatom is only metastable. A separate search found one that stretches or opens a bond of the surface, and is more strongly bound by 2.32 eV in r²SCAN+rVV10 (64% of its binding), 1.04 eV in PBEsol (34% of its binding) and 1.16 eV in rev-vdW-DF2 (39% of its binding)."]}, "run_times": ["relaxations with a learned potential, and not DFT, 4 runs (129 atoms): 1 to 20 s each on one shared H100.", "search for a cluster's structures on the learned potential PET-MAD-S v1.6.0 (129 atoms): 962 s on 8 vCPUs (AMD EPYC).", "search for a cluster's structures on the learned potential PET-OMat-S v1.0.0 (129 atoms): 680 s on 8 vCPUs (AMD EPYC).", "r²SCAN+rVV10 points of a first look at a cluster, in the DFT code, 8 runs (129 atoms): 272 to 1,119 s each on 16 vCPUs (AMD EPYC, Intel Xeon).", "r²SCAN+rVV10 points of a first look at a cluster (first steps chosen on PET-OMat-S v1.0.0, corrected to them), in the DFT code, 3 runs (129 atoms): 498 to 838 s each on 16 vCPUs (Intel Xeon).", "r²SCAN+rVV10 points of a first look at a cluster (first steps chosen on PET-MAD-S v1.6.0, corrected to them), in the DFT code (129 atoms): 601 s on 8 vCPUs (AMD EPYC).", "r²SCAN+rVV10 points of a first look at a cluster, in the DFT code, 4 runs (129 atoms): 630 to 946 s each on 8 vCPUs (AMD EPYC, Intel Xeon).", "r²SCAN+rVV10 points of a first look at a cluster (first steps chosen on PET-OMat-S v1.0.0, corrected to them), in the DFT code (129 atoms): 1,495 s on 8 vCPUs (Intel Xeon).", "r²SCAN+rVV10 points of a first look at a cluster (first steps chosen on PET-MAD-S v1.6.0, corrected to them), in the DFT code, 3 runs (129 atoms): 455 to 632 s each on 16 vCPUs (AMD EPYC).", "r²SCAN+rVV10 points that relax a cluster, in the DFT code, 5 runs (129 atoms): 471 to 1,067 s each on 8 vCPUs (AMD EPYC, Intel Xeon).", "r²SCAN+rVV10 points that relax a cluster (first steps chosen on PET-MAD-S v1.6.0, corrected to them), in the DFT code, 3 runs (129 atoms): 468 to 931 s each on 8 vCPUs (AMD EPYC).", "r²SCAN+rVV10 points that relax a cluster, with the search for lower states, in the DFT code, 2 runs (129 atoms): 1,402 to 2,085 s each on 16 vCPUs (AMD EPYC).", "r²SCAN+rVV10 points that relax a cluster, with the search for lower states (first steps chosen on PET-MAD-S v1.6.0, corrected to them), in the DFT code (129 atoms): 4,507 s on 16 vCPUs (Intel Xeon).", "PBEsol points that relax a cluster, with the search for lower states, in the DFT code (129 atoms): 1,319 s on 16 vCPUs (Intel Xeon 6975P-C).", "rev-vdW-DF2 points that relax a cluster, with the search for lower states, in the DFT code (129 atoms): 1,028 s on 16 vCPUs (AMD EPYC).", "r²SCAN+rVV10 single points of a cluster lifted off its slab, with the search for lower states, in the DFT code, 2 runs (3 atoms): 161 to 221 s each on 8 vCPUs (AMD EPYC).", "PBEsol points that relax a cluster, with the search for lower states (first steps chosen on PET-MAD-S v1.6.0, corrected to them), in the DFT code (129 atoms): 1,707 s on 16 vCPUs (AMD EPYC).", "rev-vdW-DF2 points that relax a cluster, with the search for lower states (first steps chosen on PET-MAD-S v1.6.0, corrected to them), in the DFT code (129 atoms): 1,083 s on 16 vCPUs (AMD EPYC)."]}